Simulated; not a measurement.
{"material": "P4₂/nmc ZrO₂(100) on Ia-3 Lu₂O₃(110)", "family": "junctions of semiconductors and insulators", "design": {"substrate": "Lu2O3", "film": "ZrO2 P4_2/nmc", "fit": 1}, "method": "One abrupt interface between two stoichiometric slabs in vacuum, at 0 K, with the film strained to the substrate. Indices are on the axes of each space group's standard setting. Each crystal was relaxed beforehand in r²SCAN+rVV10 in VASP. The learned potential PET-MAD ranked its faces and endings, and with D3 chose the arrangement, and but for magnetic metals and some other magnets set the film's thinning and inner displacements and each slab's far face, which DFT holds as they are. r²SCAN+rVV10 in our DFT code (PAW, 480 eV, dipole correction) relaxed up to 6 Å on each side of the interface, and the same atoms of each slab alone, for up to three pairs of endings. The values are those of the pair with the highest work of separation less the cost of its two cuts, which is the potential's less what the bare slabs gain in DFT. Band edges are those of the unstrained bulk crystals in HSE06, plus any spin–orbit shift from r²SCAN in VASP, lined up by the atoms' potentials in each slab's middle, and followed to the interface along any field there.", "check_against_measurements": {"summary": "The valence offsets were compared with published measurements on 103 pairs, whatever face was measured, and the conduction offsets on 40, many of them derived from measured gaps. They were 0.91 and 0.93 eV off (root mean square). Half of the valence offsets were within 0.38 eV, but 19 missed by over 1 eV, and the worst by 3.9 eV. Sorted afterwards, those with a face that is said to be made neutral by a partly filled plane, or with a warning of a field, did no better than predicting no change, and those with a gap of over 6 eV were about 1.2 eV off. The work and the dipole are unchecked. About a fifth of the library was added after this comparison: most of its magnets, ordered alloys and semimetals, every crystal of over 24 atoms, and those with Pr, Nd or a noble gas.", "properties": {"valence offset": {"bar": "missed, with a mean error in a change of 0.92 eV, against a bar of 0.35 and 1.76 for predicting no change", "least_change_taken_as_resolved": "0.95 eV"}, "conduction offset": {"bar": "missed, with a mean error in a change of 0.70 eV, against a bar of 0.35 and 1.42 for predicting no change", "least_change_taken_as_resolved": "0.95 eV"}}}, "warnings": ["The 4f electrons of Lu are held in the core, as for a trivalent atom, by pslibrary's PAW files with an added f projector that was set by agreement with VASP.", "Only those faces of Lu₂O₃ that have small cells were tried, so it may have one of lower energy.", "Nothing tests how far the two crystals would react in time, or whether this interface could be grown. Other faces, endings or oxygen contents can give very different values."], "caution": "Some of these results are doubtful; see the notes after them.", "substrate": {"formula": "Lu2O3", "space_group": "Ia-3", "face": "(110)", "cells_in_the_ending": 1, "outer_planes_before_relaxing": "LuO₃, Lu₃O₂ at 0.4 Å, O at 0.6 Å, Lu₃O₃ at 2.0 Å", "on_the_relaxed_bare_face": "each element's outermost atom lies at a depth of 0.0 Å for O and 0.2 Å for Lu", "hse06_gap_eV": 5.72, "r2scan_rvv10_gap_without_spin_orbit_coupling_eV": 4.64, "spin_orbit_coupling_included": true, "bare_ionisation_energy_eV": 6.21, "bare_electron_affinity_eV": 0.5}, "film": {"formula": "ZrO2", "space_group": "P4_2/nmc", "face": "(100)", "cells_in_the_ending": 1, "outer_planes_before_relaxing": "ZrO₂, ZrO₂ at 1.8 Å", "on_the_relaxed_bare_face": "each element's outermost atom lies at a depth of 0.0 Å for O and 0.3 Å for Zr", "note": "The lattice lengths are the unstrained crystal's, and the bare levels the strained film's.", "hse06_gap_eV": 5.69, "r2scan_rvv10_gap_without_spin_orbit_coupling_eV": 4.58, "spin_orbit_coupling_included": true, "bare_ionisation_energy_eV": 6.95, "bare_electron_affinity_eV": 1.26}, "fit": "4 cells of ZrO₂(100) on 1 of Lu₂O₃(110), with [021] along [1-1-1], in 74.1 Å² and 232 atoms; the film is strained by +0.7% and −1.6% in the plane and +0.0% along its normal", "values": {"valence_offset_eV": -0.17, "conduction_offset_eV": -0.2, "work_of_separation_J_per_m2": 3.37, "shortest_distance_across_A": 2.09, "interface_dipole_eV": 0.56, "alignment": "staggered (type II), with the lower conduction edge in ZrO₂ and the higher valence edge in Lu₂O₃"}, "standard_errors": {"work_of_separation_J_per_m2": 0.03, "valence_offset_eV": 0.1, "conduction_offset_eV": 0.1, "interface_dipole_eV": 0.2}, "definitions": {"valence_offset_eV": "The film's valence edge less the substrate's.", "conduction_offset_eV": "The film's conduction edge less the substrate's.", "work_of_separation_J_per_m2": "The energy to part the interface into two relaxed slabs, with the film still strained.", "shortest_distance_across_A": "The shortest distance between an atom of the substrate and one of the film.", "interface_dipole_eV": "How far joining raises the film's levels against the substrate's, from where a common vacuum level puts them.", "standard_errors": "Rough allowances for tied endings, a field in a slab, charge in r²SCAN's bands or a semimetal's gap on the k-mesh. They aren't statistical, and leave out the method's own error."}, "search": ["the learned potential PET-MAD, with D3's dispersion, relaxed 32 placings of 2 pairs of endings, and has a work of separation of 3.32 J/m² for this one", "Lu₂O₃ ends, before relaxing and in one cell of its face, in LuO₃, Lu₃O₂ at 0.4 Å, O at 0.6 Å, Lu₃O₃ at 2.0 Å", "ZrO₂ ends, before relaxing and in one cell of its face, in ZrO₂, ZrO₂ at 1.8 Å"], "other_endings": ["in the same DFT with Lu₂O₃ ending in Lu₃O₃, LuO₃ at 0.4 Å, LuO₃ at 1.8 Å, Lu₃O₂ at 2.2 Å, which ranks 0.06 J/m² behind: valence offset +0.02 eV, conduction offset +0.00 eV, dipole +0.97 eV and work of separation 3.31 J/m², with a bare ionisation energy of 6.00 eV for Lu₂O₃ and O–Lu nearest across (its joined cell's furthest atom, of O, moved 0.32 Å)", "another pair of endings ties with the first, in this ranking or in the potential's alone, so its values could have come first"], "bonding": "shortest distance across 2.09 Å (Zr–O, the film's atom first); contacts within 1.17 times their covalent radii and 0.7 Å of both atoms' shortest: Zr–O 8.1 per nm² at 2.09–2.36 Å, O–Lu 10.8 per nm² at 2.12–2.27 Å", "structure": {"cell_A": [[8.868, 0.0, 0.0], [-2.956, 8.36, 0.0], [0.0, 0.0, 50.4]], "symbols": "Lu O O O Lu Lu O O O Lu O Lu O O Lu Lu O O Lu O Lu O O O Lu Lu O O O Lu O Lu O O Lu Lu O O Lu O Lu O O O Lu Lu O O O Lu O Lu O O Lu Lu O O Lu O Lu O O O Lu Lu O O O Lu O Lu O O Lu Lu O O Lu O Lu O O O Lu Lu O O O Lu O Lu O O Lu Lu O O Lu O Zr O O Zr O O Zr O O Zr O O Zr O O Zr O O Zr O O Zr O O Zr O O Zr O O Zr O O Zr O O Zr O O Zr O O Zr O O Zr O O Zr O O Zr O O Zr O O Zr O O Zr O O Zr O O Zr O O Zr O O Zr O O Zr O O Zr O O Zr O O Zr O O Zr O O Zr O O Zr O O Zr O O Zr O O Zr O O Zr O O Zr O O Zr O O Zr O O Zr O O Zr O O Zr O O Zr O O Zr O O", "substrate_atoms": 100, "positions_from_the_learned_potential_A": [[1.67, 4.94, 7.04], [5.23, 7.74, 6.97], [4.97, 0.75, 6.97], [3.8, 4.96, 7.05], [4.21, 2.81, 7.23], [-1.71, 7.02, 7.25], [6.28, 3.16, 7.36], [1.95, 2.93, 7.31], [-0.44, 5.33, 7.14], [7.05, 1.13, 7.41], [-0.74, 8.27, 8.58], [4.24, 6.38, 8.55], [1.95, 6.17, 8.71], [-0.46, 2.19, 8.86], [-1.44, 4.14, 8.8], [1.44, 8.33, 8.88], [6.37, 6.11, 8.98], [3.9, 2.1, 9.22], [1.64, 1.95, 9.18], [6.57, 0.08, 9.24], [-1.29, 7.15, 10.54], [6.37, 3.15, 10.59], [3.95, 5.44, 10.56], [-0.45, 5.08, 10.68], [1.68, 5.51, 10.77], [7.56, 1.33, 10.75], [1.97, 3.37, 10.84], [0.81, 7.6, 10.93], [0.82, 0.75, 10.94], [4.25, 3.29, 10.99], [3.79, 8.36, 12.26], [7.19, 4.32, 12.34], [-2.25, 6.5, 12.35], [3.66, 1.77, 12.5], [4.43, 6.27, 12.58], [1.48, 2.09, 12.58], [-0.7, 2.41, 12.67], [2.25, 6.04, 12.82], [1.67, 8.22, 12.82], [5.08, 4.18, 12.9], [7.59, 0.91, 14.15], [2.12, 3.41, 14.23], [-0.83, 4.95, 14.24], [0.97, 0.82, 14.31], [-1.67, 7.04, 14.39], [4.24, 2.86, 14.39], [0.45, 7.46, 14.47], [4.94, 7.13, 14.55], [5.46, 1.05, 14.56], [1.28, 5.36, 14.63], [5.21, 4.09, 15.88], [1.28, 2.23, 15.96], [7.9, 2.05, 15.97], [2.51, 6.41, 16.12], [4.43, -0.0, 16.2], [-1.48, 4.18, 16.2], [3.4, 1.95, 16.29], [-1.98, 6.31, 16.44], [4.63, 6.13, 16.44], [0.7, 4.27, 16.52], [4.63, 3.0, 17.77], [0.45, 7.31, 17.85], [0.97, 1.23, 17.86], [5.46, 0.9, 17.93], [7.59, 1.32, 18.01], [1.67, 5.5, 18.01], [4.94, 7.54, 18.09], [6.74, 3.41, 18.17], [3.79, 4.95, 18.18], [-1.67, 7.45, 18.25], [0.84, 4.2, 19.52], [4.23, 0.14, 19.62], [3.65, 2.34, 19.59], [6.62, 5.94, 19.75], [1.46, 2.1, 19.83], [4.44, 6.26, 19.88], [2.26, 6.6, 19.95], [8.15, 1.84, 20.06], [-1.28, 4.04, 20.07], [2.12, 0.01, 20.18], [1.68, 5.12, 21.47], [5.1, 7.56, 21.54], [4.98, 0.74, 21.56], [3.92, 5.02, 21.64], [4.21, 2.87, 21.64], [-1.66, 7.02, 21.66], [6.35, 3.26, 21.71], [1.92, 2.96, 21.81], [-0.44, 5.21, 21.82], [7.13, 1.14, 21.85], [-0.78, 8.23, 23.28], [4.26, 6.41, 23.43], [1.94, 6.15, 23.45], [-0.54, 2.08, 23.46], [-1.43, 4.1, 23.46], [4.41, 0.04, 23.7], [6.43, 6.04, 23.54], [3.86, 2.25, 23.68], [1.59, 1.93, 23.68], [6.57, 0.1, 23.67], [1.73, 5.6, 43.11], [0.9, 7.55, 43.43], [-0.51, 5.57, 43.38], [4.66, 0.33, 41.81], [2.5, 6.68, 41.57], [1.01, 4.57, 41.55], [1.53, 5.32, 39.64], [0.6, 7.14, 39.64], [-0.87, 5.05, 39.78], [4.46, 0.05, 37.94], [2.38, 6.52, 37.94], [0.9, 4.43, 37.94], [1.51, 5.28, 36.14], [0.63, 7.17, 36.14], [-0.84, 5.08, 36.14], [4.46, 0.05, 34.35], [2.38, 6.52, 34.35], [0.9, 4.43, 34.35], [1.51, 5.28, 32.55], [0.63, 7.17, 32.55], [-0.84, 5.08, 32.55], [4.46, 0.05, 30.75], [2.38, 6.52, 30.75], [0.9, 4.43, 30.75], [1.53, 5.25, 29.01], [0.69, 7.12, 28.96], [-0.93, 5.12, 28.94], [4.42, 0.03, 27.2], [2.45, 6.48, 27.0], [0.85, 4.46, 27.25], [1.57, 5.37, 25.46], [0.54, 7.33, 25.48], [-0.54, 5.04, 25.2], [4.69, 3.51, 43.11], [3.85, 5.46, 43.43], [2.45, 3.48, 43.38], [4.66, 6.6, 41.81], [5.46, 4.59, 41.57], [3.96, 2.48, 41.55], [4.49, 3.23, 39.64], [3.56, 5.05, 39.64], [2.09, 2.96, 39.78], [4.46, 6.32, 37.94], [5.34, 4.43, 37.94], [3.86, 2.34, 37.94], [4.46, 3.19, 36.14], [3.59, 5.08, 36.14], [2.11, 2.99, 36.14], [4.46, 6.32, 34.35], [5.34, 4.43, 34.35], [3.86, 2.34, 34.35], [4.46, 3.19, 32.55], [3.59, 5.08, 32.55], [2.11, 2.99, 32.55], [4.46, 6.32, 30.75], [5.34, 4.43, 30.75], [3.86, 2.34, 30.75], [4.47, 3.21, 28.98], [3.58, 5.1, 28.94], [2.09, 3.0, 28.98], [4.56, 6.36, 27.11], [5.37, 4.42, 27.16], [3.72, 2.43, 27.17], [4.43, 3.15, 25.46], [3.75, 5.07, 25.15], [1.93, 3.24, 25.33], [-1.23, 7.69, 43.11], [0.9, 1.28, 43.43], [5.41, 7.66, 43.38], [1.71, 2.42, 41.81], [2.5, 0.41, 41.57], [-1.95, 6.66, 41.55], [-1.42, 7.41, 39.64], [0.6, 0.87, 39.64], [5.04, 7.14, 39.78], [1.5, 2.14, 37.94], [2.38, 0.25, 37.94], [-2.05, 6.52, 37.94], [-1.45, 7.37, 36.14], [0.63, 0.9, 36.14], [5.07, 7.17, 36.14], [1.5, 2.14, 34.35], [2.38, 0.25, 34.35], [-2.05, 6.52, 34.35], [-1.45, 7.37, 32.55], [0.63, 0.9, 32.55], [5.07, 7.17, 32.55], [1.5, 2.14, 30.75], [2.38, 0.25, 30.75], [-2.05, 6.52, 30.75], [-1.44, 7.38, 28.92], [0.55, 0.94, 28.93], [5.17, 7.08, 28.93], [1.46, 2.14, 27.16], [2.44, 0.36, 27.51], [-1.95, 6.49, 27.02], [-1.56, 7.18, 25.09], [0.82, 0.81, 25.48], [5.09, 7.3, 25.35], [7.64, 1.42, 43.11], [6.81, 3.37, 43.43], [5.41, 1.39, 43.38], [-1.25, 4.51, 41.81], [-0.45, 2.5, 41.57], [6.92, 0.39, 41.55], [7.44, 1.14, 39.64], [6.51, 2.96, 39.64], [5.04, 0.87, 39.78], [-1.45, 4.23, 37.94], [-0.57, 2.34, 37.94], [6.81, 0.24, 37.94], [7.42, 1.1, 36.14], [6.54, 2.99, 36.14], [5.07, 0.9, 36.14], [-1.45, 4.23, 34.35], [-0.57, 2.34, 34.35], [6.81, 0.24, 34.35], [7.42, 1.1, 32.55], [6.54, 2.99, 32.55], [5.07, 0.9, 32.55], [-1.45, 4.23, 30.75], [-0.57, 2.34, 30.75], [6.81, 0.24, 30.75], [7.39, 1.13, 28.98], [6.56, 3.0, 28.93], [5.05, 0.95, 28.96], [-1.39, 4.29, 27.09], [-0.64, 2.37, 26.96], [6.9, 0.19, 27.23], [7.4, 1.04, 25.36], [6.44, 3.14, 25.13], [5.17, 0.99, 25.56]], "relaxed_positions_A": [[1.67, 4.94, 7.04], [5.23, 7.74, 6.97], [4.97, 0.75, 6.97], [3.8, 4.96, 7.05], [4.21, 2.81, 7.23], [-1.71, 7.02, 7.25], [6.28, 3.16, 7.36], [1.95, 2.93, 7.31], [-0.44, 5.33, 7.14], [7.05, 1.13, 7.41], [-0.74, 8.27, 8.58], [4.24, 6.38, 8.55], [1.95, 6.17, 8.71], [-0.46, 2.19, 8.86], [-1.44, 4.14, 8.8], [1.44, 8.33, 8.88], [6.37, 6.11, 8.98], [3.9, 2.1, 9.22], [1.64, 1.95, 9.18], [6.57, 0.08, 9.24], [-1.29, 7.15, 10.54], [6.37, 3.15, 10.59], [3.95, 5.44, 10.56], [-0.45, 5.08, 10.68], [1.68, 5.51, 10.77], [7.56, 1.33, 10.75], [1.97, 3.37, 10.84], [0.81, 7.6, 10.93], [0.82, 0.75, 10.94], [4.25, 3.29, 10.99], [3.79, 8.36, 12.26], [7.19, 4.32, 12.34], [-2.25, 6.5, 12.35], [3.66, 1.77, 12.5], [4.43, 6.27, 12.58], [1.48, 2.09, 12.58], [-0.7, 2.41, 12.67], [2.25, 6.04, 12.82], [1.67, 8.22, 12.82], [5.08, 4.18, 12.9], [7.59, 0.91, 14.15], [2.12, 3.41, 14.23], [-0.83, 4.95, 14.24], [0.97, 0.82, 14.31], [-1.67, 7.04, 14.39], [4.24, 2.86, 14.39], [0.45, 7.46, 14.47], [4.94, 7.13, 14.55], [5.46, 1.05, 14.56], [1.28, 5.36, 14.63], [5.21, 4.09, 15.88], [1.28, 2.23, 15.96], [7.9, 2.05, 15.97], [2.51, 6.41, 16.12], [4.43, 0.0, 16.2], [-1.48, 4.18, 16.2], [3.4, 1.95, 16.29], [-1.98, 6.31, 16.44], [4.63, 6.13, 16.44], [0.7, 4.27, 16.52], [4.63, 3.0, 17.77], [0.45, 7.31, 17.85], [0.97, 1.23, 17.86], [5.46, 0.9, 17.93], [7.59, 1.32, 18.01], [1.67, 5.5, 18.01], [4.94, 7.54, 18.09], [6.74, 3.41, 18.17], [3.79, 4.95, 18.18], [-1.67, 7.45, 18.25], [0.85, 4.19, 19.51], [4.22, 0.14, 19.6], [3.64, 2.32, 19.57], [6.62, 5.94, 19.74], [1.47, 2.1, 19.81], [4.43, 6.26, 19.85], [2.26, 6.6, 19.92], [8.16, 1.86, 20.04], [-1.27, 4.04, 20.05], [2.11, 0.01, 20.16], [1.69, 5.11, 21.43], [5.1, 7.56, 21.5], [4.99, 0.76, 21.52], [3.91, 5.02, 21.6], [4.21, 2.87, 21.6], [-1.67, 7.01, 21.62], [6.35, 3.26, 21.68], [1.94, 2.96, 21.76], [-0.43, 5.2, 21.78], [7.13, 1.14, 21.82], [-0.78, 8.22, 23.22], [4.26, 6.42, 23.36], [1.96, 6.18, 23.38], [-0.54, 2.1, 23.39], [-1.44, 4.1, 23.4], [4.42, 0.04, 23.64], [6.42, 6.03, 23.47], [3.84, 2.23, 23.61], [1.59, 1.93, 23.63], [6.57, 0.11, 23.61], [1.73, 5.6, 43.05], [0.9, 7.56, 43.36], [-0.5, 5.57, 43.32], [4.66, 0.34, 41.74], [2.5, 6.69, 41.51], [1.01, 4.58, 41.48], [1.53, 5.32, 39.57], [0.6, 7.14, 39.57], [-0.87, 5.06, 39.71], [4.46, 0.06, 37.88], [2.38, 6.52, 37.88], [0.9, 4.43, 37.88], [1.51, 5.28, 36.08], [0.63, 7.17, 36.08], [-0.84, 5.09, 36.08], [4.46, 0.06, 34.28], [2.38, 6.52, 34.28], [0.9, 4.43, 34.28], [1.51, 5.28, 32.48], [0.63, 7.17, 32.48], [-0.84, 5.09, 32.48], [4.46, 0.06, 30.68], [2.38, 6.52, 30.68], [0.9, 4.43, 30.68], [1.53, 5.25, 28.93], [0.69, 7.13, 28.9], [-0.92, 5.13, 28.87], [4.42, 0.03, 27.13], [2.44, 6.48, 26.95], [0.85, 4.46, 27.17], [1.58, 5.38, 25.38], [0.55, 7.34, 25.41], [-0.54, 5.05, 25.11], [4.69, 3.51, 43.05], [3.86, 5.47, 43.36], [2.45, 3.48, 43.32], [4.66, 6.61, 41.74], [5.46, 4.6, 41.51], [3.96, 2.49, 41.48], [4.49, 3.23, 39.57], [3.56, 5.05, 39.57], [2.09, 2.97, 39.71], [4.46, 6.33, 37.88], [5.34, 4.43, 37.88], [3.86, 2.34, 37.88], [4.47, 3.19, 36.08], [3.59, 5.08, 36.08], [2.11, 3.0, 36.08], [4.46, 6.33, 34.28], [5.34, 4.43, 34.28], [3.86, 2.34, 34.28], [4.47, 3.19, 32.48], [3.59, 5.08, 32.48], [2.11, 3.0, 32.48], [4.46, 6.33, 30.68], [5.34, 4.43, 30.68], [3.86, 2.34, 30.68], [4.47, 3.22, 28.91], [3.59, 5.11, 28.88], [2.1, 3.01, 28.92], [4.56, 6.36, 27.03], [5.36, 4.42, 27.1], [3.72, 2.43, 27.1], [4.43, 3.15, 25.39], [3.76, 5.09, 25.08], [1.93, 3.25, 25.24], [-1.22, 7.69, 43.05], [0.9, 1.29, 43.36], [5.41, 7.66, 43.32], [1.71, 2.43, 41.74], [2.5, 0.42, 41.51], [-1.95, 6.67, 41.48], [-1.42, 7.41, 39.57], [0.6, 0.87, 39.57], [5.05, 7.15, 39.71], [1.5, 2.15, 37.88], [2.38, 0.25, 37.88], [-2.05, 6.52, 37.88], [-1.45, 7.37, 36.08], [0.63, 0.9, 36.08], [5.07, 7.18, 36.08], [1.5, 2.15, 34.28], [2.38, 0.25, 34.28], [-2.05, 6.52, 34.28], [-1.45, 7.37, 32.48], [0.63, 0.9, 32.48], [5.07, 7.18, 32.48], [1.5, 2.15, 30.68], [2.38, 0.25, 30.68], [-2.05, 6.52, 30.68], [-1.44, 7.38, 28.85], [0.56, 0.95, 28.87], [5.17, 7.1, 28.86], [1.46, 2.15, 27.09], [2.43, 0.35, 27.42], [-1.96, 6.48, 26.95], [-1.55, 7.17, 25.02], [0.83, 0.82, 25.4], [5.1, 7.31, 25.26], [7.64, 1.42, 43.05], [6.81, 3.38, 43.36], [5.41, 1.39, 43.32], [-1.25, 4.52, 41.74], [-0.45, 2.51, 41.51], [6.92, 0.4, 41.48], [7.44, 1.14, 39.57], [6.51, 2.96, 39.57], [5.05, 0.88, 39.71], [-1.45, 4.24, 37.88], [-0.57, 2.34, 37.88], [6.82, 0.25, 37.88], [7.42, 1.1, 36.08], [6.54, 2.99, 36.08], [5.07, 0.91, 36.08], [-1.45, 4.24, 34.28], [-0.57, 2.34, 34.28], [6.82, 0.25, 34.28], [7.42, 1.1, 32.48], [6.54, 2.99, 32.48], [5.07, 0.91, 32.48], [-1.45, 4.24, 30.68], [-0.57, 2.34, 30.68], [6.82, 0.25, 30.68], [7.39, 1.13, 28.9], [6.57, 3.01, 28.87], [5.06, 0.96, 28.89], [-1.39, 4.3, 27.02], [-0.65, 2.37, 26.9], [6.9, 0.18, 27.15], [7.42, 1.04, 25.3], [6.44, 3.16, 25.07], [5.17, 1.0, 25.49]], "largest_force_eV_per_A": 0.079}, "notes_on_the_results": {"known_limit": "Where our DFT code holds a lanthanide's 4f shell in the core, it uses pslibrary's PAW files with an added f projector. That projector was set by agreement with VASP, so a repeat in VASP isn't wholly independent. "}, "run_times": ["structure search with the learned potential PET-MAD and D3 (232 atoms): 572 s on 16 vCPUs (AMD EPYC).", "r²SCAN+rVV10 potentials and edges of a bulk crystal in our DFT code (40 atoms): 13 s on 16 vCPUs (AMD EPYC).", "HSE06 band edges of a bulk crystal in our DFT code (40 atoms): 102 s on 60 vCPUs (AMD EPYC).", "r²SCAN+rVV10 potentials and edges of a bulk crystal in our DFT code (6 atoms): 4 s on 16 vCPUs (AMD EPYC).", "HSE06 band edges of a bulk crystal in our DFT code (6 atoms): 6 s on 16 vCPUs (AMD EPYC).", "r²SCAN+rVV10 relaxation of a slab in our DFT code, 4 runs (100 to 232 atoms): 247 to 2,259 s each on 16 vCPUs (AMD EPYC).", "r²SCAN+rVV10 single point of a slab in our DFT code, 2 runs (232 atoms): 1,158 to 1,401 s each on 60 vCPUs (Intel Xeon).", "r²SCAN+rVV10 single point of a slab in our DFT code, 2 runs (100 atoms): 325 to 335 s each on 16 vCPUs (AMD EPYC).", "r²SCAN+rVV10 relaxation of a slab in our DFT code (132 atoms): 134 s on 16 vCPUs (Intel Xeon).", "r²SCAN+rVV10 single point of a slab in our DFT code (132 atoms): 143 s on 16 vCPUs (AMD EPYC)."]}